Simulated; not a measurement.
{"reaction": "Ir(EtCp)(CO)2 + HCOOH → Ir(HCOO)(CO)2 + EtCpH", "what": "Protolysis in the gas: the HCOO of HCOOH takes the place of EtCp on Ir, and that leaves with its H.", "abbreviations": {"EtCpH": "1-ethylcyclopentadiene, C7H10", "EtCp": "ethylcyclopentadienyl, C7H9", "HCOO": "formate"}, "about": "One reaction of two uncharged molecules in the gas. The first is a precursor for atomic layer or chemical vapour deposition, a fragment of one or the product of its earlier exchanges, and the other a co-reactant, etchant, by-product or radical that it may meet. Such reactions run where doses overlap, and are only analogues of those on a surface. The reaction was listed by rule, so the same pair may react faster in another way, and its molecules may never have been made. Each is taken as a monomer, though some, such as BH3 and many of Al's, dimerise. Formulas show which atoms are joined, and no multiple bonds.", "method": {"program": "PySCF 2.15.1, in Gaussian basis sets with density fitting. Elements beyond Kr have scalar-relativistic core potentials, and lighter ones no relativity.", "search": "The learned potential OrbMol-v2 searched each molecule's shapes, conformers and spins. It sought the path from random guesses with the bonds half made, and by drawing the free molecules together, and followed each saddle down on both sides. Isomers of one complex are taken to interconvert freely.", "structures": "The lowest few forms of each molecule and the lowest path's saddles were relaxed in ωB97X-D3(BJ), in def2-TZVP with def2-SVP on C and H. So were that path's intermediates, and the reactants' complex and the deepest one where the potential binds them by over 34 kJ/mol, in one whole spin. That functional also gave the harmonic vibrations (by finite differences), the dipoles, the Mayer bond orders and the Hirshfeld charges, whose free atoms are spherical, spin-restricted Hartree–Fock ones.", "energies": "Single points on those structures in def2-TZVPD, with no counterpoise correction. ωB97M-V is the main method, and each molecule has the spin that is lowest in it. Open shells are unrestricted, and so is a singlet saddle, pair's complex or molecule with a partly filled d shell, where ωB97X-D3(BJ) finds that lower. Those states were tested for stability only in that functional, from which the others start. The d⁰ molecules of Cr, Ru and Os were tested too, unless a doubt says otherwise, but are taken as open shells only where all four functionals prefer that by 8 kJ/mol or more, since exact exchange favours it. Other singlet molecules are restricted and untested. r²SCAN has no exact exchange, and usually puts barriers too low. Spin–orbit coupling is left out, but for the levels of free O, OH and halogen atoms, which are from separate first-order PBE0 runs in our DFT code.", "thermal_terms": "Ideal gases at 1 bar, of rigid rotors with unscaled harmonic vibrations, each in one conformer. The entropy of modes under about 100 cm⁻¹ is damped by Grimme's formula. All the methods share these terms.", "rates": "Transition-state theory from the free reactants over each saddle, with Eckart's tunnelling. That is in series with their meeting, as hard spheres 5 Å across, and with the products' parting, by detailed balance with such a meeting (or for a single product, with its falling apart at kT/h). They're forward rates, in the limit of high pressure, with any complex in a steady state. An error of 10 kJ/mol changes one eightfold at 300 °C. The shared entropies' error can be tenfold too, and isn't in the spread."}, "known_errors": ["Against measurements on small molecules, ωB97M-V missed three of our five marks. Its reaction enthalpies are off by 7 kJ/mol on average (8%) in 27 cases with no transition metal, which passed, and by 20 (24%) in 14 with one, which missed. Its 16 rates of abstraction are off threefold on average, which passed. Its 12 other rates are off twentyfold, and their changes between like cases by 106%, which missed. The worst are its only two of transition metals: Ti(NMe2)4 with NH3 is ten million times too slow, for no known reason, and Fe(CO)4 with H2, which changes spin, 20,000 times too fast. Its 20 activation energies are off by 7 kJ/mol (42%), which missed. In that order CCSD(T), which lacks that Ti case, is off by 6%, 16%, elevenfold, eightfold and 21%. Four more cases have no calculated rate. Nearly all the rates are of silanes and germanes, and none is of Mo, W, Ru, Rh or Ir, nor of an exchange between centres, a silylation, an addition to an oxo or a transfer of O.", "In 47 random cases with a rate, most of them small, a separate search from other random starts gave one over ten times higher in 1 (2%), by 300,000 times, and over ten times lower in 2.", "DFT refines only the potential's lowest saddle for a stage, unless that fails. "], "molecules": {"Ir(EtCp)(CO)2": {"spin": "singlet", "reacting_bonds": ["Ir–C 2.23 Å, order 0.39; summed over that group's 5 donor atoms, 1.79"], "charges_e": ["Ir +0.04"], "dipole_D": 3.84, "symmetry_number": 1}, "HCOOH": {"spin": "singlet", "reacting_bonds": ["H–O 0.97 Å, order 0.95"], "dipole_D": 1.52, "symmetry_number": 1}, "Ir(HCOO)(CO)2": {"spin": "singlet", "reacting_bonds": ["Ir–O 2.12 Å, order 0.44; summed over that group's 2 donor atoms, 0.88"], "charges_e": ["Ir +0.12"], "dipole_D": 1.14, "symmetry_number": 2}, "EtCpH": {"spin": "singlet", "reacting_bonds": ["H–C 1.11 Å, order 0.92"], "dipole_D": 0.76, "symmetry_number": 1}}, "reaction_enthalpy_at_298_K_kJ_mol": {"ωB97M-V": 69.3, "PW6B95-D3(BJ)": 69.7, "PBE0-D3(BJ)": 73.3, "r²SCAN-D4": 54.1, "range": "19.2 kJ/mol, 29% of their mean size", "signs": "agree"}, "of_which_zero_point_kJ_mol": -1.1, "reaction_entropy_at_298_K_J_mol_K": 2.4, "ωB97M-V_reaction_free_energy_at_1_bar_kJ_mol": {"100 °C": 68.0, "200 °C": 67.2, "300 °C": 66.3, "400 °C": 65.4}, "paths": [{"whole_spin": "singlet", "tries": 312, "path": "The lowest found. A lower one may exist.", "stages": [{"saddle_between": "the reactants' complex and the products' complex, by descents on the potential, whose saddle is like this one", "imaginary_mode_cm-1": "1474i", "enthalpy_over_the_free_reactants_at_298_K_kJ_mol": {"ωB97M-V": 98.2, "PW6B95-D3(BJ)": 97.1, "PBE0-D3(BJ)": 81.7, "r²SCAN-D4": 57.6, "range": "40.6 kJ/mol, 49% of their mean size", "signs": "agree"}, "of_which_zero_point_kJ_mol": -11.3, "entropy_at_298_K_J_mol_K": -178.0, "parting": ["Ir–C 2.36 Å, order 0.39; summed over that group's 5 donor atoms, 0.83", "H–O 1.20 Å, order 0.48"], "forming": ["Ir–O 2.12 Å, order 0.35; summed over that group's 2 donor atoms, 0.37", "H–C 1.45 Å, order 0.42"], "charge_on_the_first_reactants_atoms_e": 0.01, "structure_Å": "Ir 0.00 0.00 0.00; C 3.43 -4.10 -1.80; H 3.06 -3.41 -2.58; H 3.59 -5.08 -2.27; H 4.40 -3.72 -1.46; C 2.44 -4.20 -0.65; H 2.81 -4.92 0.10; H 1.48 -4.63 -1.01; C 2.15 -2.90 0.05; C 2.72 -1.66 -0.23; H 3.44 -1.44 -1.01; C 2.17 -0.69 0.67; H 2.58 0.31 0.83; C 1.22 -1.34 1.50; H 0.86 -0.98 2.47; C 1.16 -2.73 1.08; H 0.84 -3.52 1.77; C -0.06 1.24 1.34; O -0.09 2.00 2.20; C -1.37 0.89 -0.91; O -2.22 1.43 -1.46; O -0.02 -1.35 -1.63; C -0.57 -2.47 -1.64; H -0.90 -2.87 -2.62; O -0.79 -3.21 -0.64; H 0.00 -2.89 0.22"}], "lowest_complexes_found": [{"what": "the reactants' complex", "enthalpy_over_the_free_reactants_at_298_K_kJ_mol": {"ωB97M-V": -36.0, "PW6B95-D3(BJ)": -33.6, "PBE0-D3(BJ)": -37.9, "r²SCAN-D4": -37.4, "range": "4.3 kJ/mol, 12% of their mean size", "signs": "agree"}, "entropy_at_298_K_J_mol_K": -161.0, "parting": ["Ir–C 2.23 Å, order 0.40; summed over that group's 5 donor atoms, 1.81", "H–O 0.99 Å, order 0.86"], "forming": ["Ir–O 3.44 Å, order 0.00", "H–C 3.09 Å, order 0.02"], "charge_on_the_first_reactants_atoms_e": 0.08}]}], "rates": {"°C": [100, 200, 300, 400], "log10_rate_constant_cm3_per_molecule_and_s": {"ωB97M-V": [-28.9, -26.1, -24.2, -22.9], "PW6B95-D3(BJ)": [-28.8, -26.0, -24.1, -22.8], "PBE0-D3(BJ)": [-26.9, -24.4, -22.8, -21.6], "r²SCAN-D4": [-23.7, -21.9, -20.7, -19.9], "range": [5.2, 4.2, 3.5, 3.0]}, "ωB97M-V_log10_chance_per_collision": [-19.5, -16.7, -14.9, -13.5], "ωB97M-V_limited_at_300_°C_by": "a saddle", "ωB97M-V_tunnelling_factor_at_the_highest_saddle": [4.2, 2.4, 1.8, 1.5]}, "doubts": ["Some of these results are doubtful; see the notes after them."], "notes_on_the_results": {"doubts": ["On the potential the singlet saddle's descent towards the reactants stops in a strained form, about 79 kJ/mol over them. The way between the two wasn't sought, so the barrier may be higher."]}, "run_times": ["search over shapes, conformers and spins, with the learned potential OrbMol-v2, 4 runs (5 to 21 atoms): 21 to 194 s each on 4 vCPUs (AMD EPYC, Intel Xeon).", "ωB97X-D3(BJ) relaxations and vibrations, and single points in four functionals, in PySCF, 2 runs (9 to 21 atoms): 448 to 3,504 s each on 8 vCPUs (AMD EPYC).", "ωB97X-D3(BJ) relaxations and vibrations, and single points in four functionals, in PySCF, 2 runs (5 to 17 atoms): 63 to 633 s each on 4 vCPUs (AMD EPYC).", "search for a reaction's path, with the learned potential OrbMol-v2, 3 runs (26 atoms): 1,601 to 2,580 s each on 16 vCPUs (AMD EPYC).", "ωB97X-D3(BJ) saddle search and vibrations, and single points in four functionals, in PySCF (26 atoms): 2,936 s on 16 vCPUs (AMD EPYC).", "ωB97X-D3(BJ) relaxation of a complex, its vibrations, and single points in four functionals, in PySCF (26 atoms): 5,563 s on 16 vCPUs (Intel Xeon)."]}